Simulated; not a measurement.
{"formula": "Pd2Pt6Ga", "space_group": "P4_2/mnm", "property": "plasma frequency and Fermi velocity", "method": {"name": "r²SCAN", "program": "The DFT code and BoltzTraP2 26.3.1", "known_error": "In our tests on 28 metals, its plasma frequencies missed the measured ones by 13% in the median and were mostly too high, most of all in the magnets Fe and FeSn, at 1.7 and 2.6 times the measured."}, "notes": ["BoltzTraP2 interpolated the bands from 3456 irreducible k-points. The sums over the Fermi surface are at 300 K, without spin–orbit coupling. The plasma frequency is Drude's, unscreened. All electrons are taken to have one mean free path λ, which isn't calculated. Correlations that make electrons heavier are left out."], "structure": {"cell": {"a": 8.317, "c": 3.902}, "sites": [["Pd", "4f", 0.339, 0.339, 0], ["Pt", "4g", 0.334, 0.666, 0], ["Pt", "8i", 0.0034, 0.3305, 0], ["Ga", "2a", 0, 0, 0]], "relaxed_in": "r²SCAN", "starting_structure": "a guess, made by putting other elements into another crystal's structure, and relaxing or resizing it with learned potentials"}, "values": {"plasma_frequency_eV": 4.64, "rms_fermi_velocity_1e5_m_per_s": 3.51, "resistivity_times_mean_free_path_1e-16_ohm_m2": 9.34, "lowest_plasma_frequency_eV": 4.54, "highest_plasma_frequency_eV": 4.69, "resistivity_times_mean_free_path_along_best_axis_1e-16_ohm_m2": 8.97, "resistivity_times_mean_free_path_along_worst_axis_1e-16_ohm_m2": 10.2}, "ground_state": {"method": "r²SCAN", "program": "dft", "energy_above_hull_meV_per_atom": 1, "magnetic_order": "none"}, "notes_on_the_results": {"notes": ["The plasma frequency is 4.69 eV in the ab plane and 4.54 along c, with a root mean square of 4.64. On their own k-mesh, these sums have 1.01 states per eV and atom at the Fermi level.", "The resistivity times λ is 8.97 × 10⁻¹⁶ Ω m² in the ab plane and 10.2 along c, with a harmonic mean of 9.34."]}, "run_times": {"this_property": ["r²SCAN single point with band energies, 18 runs (18 atoms, 160 k-points): from 10 s (bands at 42 k-points) to 87 s (bands at 320 k-points) on 16 vCPUs, summing to 11 min.", "BoltzTraP2, band interpolation and Boltzmann transport, 5 runs (18 atoms, 14 bands): from 4 s (42 irreducible k-points) to 15 s (1,326 irreducible k-points) on 4 vCPUs (Intel Xeon), summing to 37 s.", "BoltzTraP2, band interpolation and Boltzmann transport (18 atoms, 14 bands, 3,456 irreducible k-points): 66 s on 32 vCPUs (AMD EPYC).", "Together these used 3.5 vCPU-hours."]}}